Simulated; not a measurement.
{"property": "wetting of a surface by a metal: the energies of its first pseudomorphic layers", "metal": "Mo", "substrate": "Rh(100)", "series": ["Whole layers on Rh(100), by the metal", "Whole layers of Mo, by the substrate"], "slab": "The slab was cut from the bulk crystal, and its lowest 2 atoms are held. Its cell has 9 atoms.", "method": "Plane-wave PAW DFT in our DFT code, with a dipole correction, a 18×18 k-mesh shifted off Γ and 0.15 eV of Gaussian smearing, from which the energies are extrapolated to none. r²SCAN+rVV10 (cutoff 450 eV) chose the structures. PBEsol (420 eV), rev-vdW-DF2 (420 eV) and RPBE (420 eV) relaxed those again wherever they give a value, with no wider search. Each of these has its own lattice constant. r²SCAN+rVV10 in VASP (600 eV) gives single points on r²SCAN+rVV10's structures, for which two starts of the spins were tried. In our DFT code each final energy had a search for lower electronic states with collinear spins, which doesn't try every magnetic order. There is no spin–orbit, zero-point or thermal term, and no vibrations were calculated. The free atom is in each method's lowest state, which needn't be the real atom's.", "search": "Each layer has one atom in the face's smallest cell. It was relaxed from each deep hollow of the best stack so far. Each method then relaxed the best again from a shifted start with no symmetry, while the other places may be saddles. The buried layer began as the first, with its atom and the substrate's top one swapped. The face's smallest cell allows nothing with a longer period, such as a slightly denser or looser layer, a dislocation, a ripple, or an alloy or antiferromagnetic order within a layer, any of which could lie lower. The clean face is unreconstructed too, which favours wetting where the real one reconstructs.", "definitions": "A layer's energy is the best stack's with it less the best without it, for each atom, over the unstrained bulk metal. If the first is negative, a whole layer is lower than large islands on this bare surface, so the metal wets it in equilibrium. If it's positive, this pseudomorphic layer alone doesn't wet.", "known_errors": "This method missed our own mark against measurements. In r²SCAN+rVV10 the first layer's sign gave the observed growth in 29 of 35 pairs, and wrongly said 'wets' in 1 and 'does not wet' in 5, while guessing that metals alone are wetted gets 29. Most of the latter misses are cobalt's. Real growth needn't be in equilibrium, and no nitride or carbide was among those pairs. On twelve of their own faces, metals' layers, which should be zero, were within 0.04 eV of it (about 1% of their cohesive energies). The smallest cell can hold a layer that isn't stable. Growing a stack layer by layer can miss a lower one. ", "doubts": ["Some of these results are doubtful; see the notes after them."], "layers'_energies_over_the_bulk_metal_eV": {"layer 1": {"r²SCAN+rVV10": 0.25, "PBEsol": 0.22, "rev-vdW-DF2": 0.24, "RPBE": 0.33}, "layer 2": {"r²SCAN+rVV10": 0.04, "PBEsol": 0.03, "rev-vdW-DF2": 0.02, "RPBE": 0.03}, "layer 3": {"r²SCAN+rVV10": 0.45, "PBEsol": 0.44, "rev-vdW-DF2": 0.42, "RPBE": 0.41}}, "agreement_on_the_sign": {"layer 1": "all 4 methods agree", "layer 2": "too close to tell, as a value is within 0.04 eV of zero", "layer 3": "all 4 methods agree"}, "first_layer's_change_of_the_surface_energy_J_per_m2": {"r²SCAN+rVV10": 0.57, "PBEsol": 0.49, "rev-vdW-DF2": 0.54, "RPBE": 0.71}, "first_layer's_binding_against_free_atoms_eV": {"r²SCAN+rVV10": 5.73, "PBEsol": 6.9, "rev-vdW-DF2": 6.52, "RPBE": 5.32, "r²SCAN+rVV10 in VASP": 5.72}, "first_layer_buried_under_the_substrate's_top_layer_over_lying_on_it_eV": {"r²SCAN+rVV10": -0.94, "PBEsol": -0.91, "rev-vdW-DF2": -0.94, "RPBE": -1.01, "r²SCAN+rVV10 in VASP": -0.93}, "free_atom's_unpaired_electrons": {"r²SCAN+rVV10": 6.0, "PBEsol": 6.0, "rev-vdW-DF2": 6.0, "RPBE": 6.0, "r²SCAN+rVV10 in VASP": 6.0}, "bulk_metal_cohesive_energy_eV": {"r²SCAN+rVV10": 5.99, "PBEsol": 7.12, "rev-vdW-DF2": 6.76, "RPBE": 5.65}, "in_r²SCAN+rVV10": {"surface_cell_ang": [[2.679, 0.0], [0.0, 2.679]], "bulk_metal": "bcc, with a = 3.143 Å", "principal_strains_of_the_layers_percent": {"against its own bcc (100)": [-14.8, -14.8], "against fcc (100) at the same volume per atom": [-4.3, -4.3]}, "clean_slab": {"work_function_eV": 5.19}, "with 1 layer": {"neighbours_beneath_from_the_first_layer_up": ["4 Rh at 2.69 Å, and straight above Rh at a depth of 3.87 Å"], "bader_charges_from_the_first_layer_up_e": [0.32], "Hirshfeld_moments_from_the_first_layer_up_muB": [0.0], "top_layer's_d_band_centre_within_-10_to_8_eV_of_the_Fermi_level_eV": -0.24, "work_function_eV": 5.05, "atoms_ang": ["Rh 0.000 0.000 2.000", "Rh 1.339 1.339 3.894", "Rh 0.000 0.000 5.780", "Rh 1.339 1.339 7.687", "Rh 0.000 0.000 9.576", "Rh 1.339 1.339 11.473", "Rh 0.000 0.000 13.372", "Rh 1.339 1.339 15.238", "Rh 0.000 0.000 17.198", "Mo 1.339 1.339 19.104"]}, "with 2 layers": {"neighbours_beneath_from_the_first_layer_up": ["4 Rh at 2.67 Å, and straight above Rh at a depth of 3.87 Å", "4 Mo at 2.91 Å, and straight above Rh at a depth of 4.08 Å"], "bader_charges_from_the_first_layer_up_e": [0.47, -0.09], "Hirshfeld_moments_from_the_first_layer_up_muB": [0.0, 0.0], "top_layer's_d_band_centre_within_-10_to_8_eV_of_the_Fermi_level_eV": -0.19, "work_function_eV": 4.64, "atoms_ang": ["Rh 0.000 0.000 2.000", "Rh 1.339 1.339 3.894", "Rh 0.000 0.000 5.778", "Rh 1.340 1.340 7.684", "Rh 0.002 0.002 9.572", "Rh 1.341 1.341 11.466", "Rh 0.002 0.002 13.369", "Rh 1.342 1.342 15.230", "Rh 0.004 0.004 17.220", "Mo 1.344 1.344 19.099", "Mo 2.685 2.685 21.304"]}, "with 3 layers": {"neighbours_beneath_from_the_first_layer_up": ["4 Rh at 2.69 Å, and straight above Rh at a depth of 3.88 Å", "1 Mo at 2.93 Å and 3 Mo at 2.94 Å, and straight above Rh at a depth of 4.15 Å", "1 Mo at 2.92 Å and 3 Mo at 2.93 Å, and straight above Mo at a depth of 4.47 Å"], "bader_charges_from_the_first_layer_up_e": [0.39, 0.09, -0.09], "Hirshfeld_moments_from_the_first_layer_up_muB": [0.0, 0.0, 0.0], "top_layer's_d_band_centre_within_-10_to_8_eV_of_the_Fermi_level_eV": -0.19, "work_function_eV": 4.78, "atoms_ang": ["Rh 0.000 0.000 2.000", "Rh 1.339 1.339 3.894", "Rh 0.002 0.002 5.780", "Rh 1.343 1.343 7.686", "Rh 0.005 0.005 9.574", "Rh 1.346 1.346 11.469", "Rh 0.008 0.008 13.373", "Rh 1.349 1.349 15.237", "Rh 0.011 0.011 17.215", "Mo 1.352 1.352 19.122", "Mo 2.695 2.695 21.364", "Mo 4.037 4.037 23.594"]}, "with the buried layer": {"top_atoms_ang": ["Rh 0.000 0.000 13.342", "Rh 1.339 1.339 15.307", "Mo 0.000 0.000 17.231", "Rh 1.339 1.339 19.068"]}}, "notes_on_the_results": {"doubts": ["With the stack of 3, a layer moved from r²SCAN+rVV10's structure by 0.6 Å in rev-vdW-DF2 and 0.6 Å in RPBE, so that energy is of another structure, which also affects any that is counted from it."]}, "run_times": ["r²SCAN+rVV10 relaxation of a bulk metal in our DFT code, 2 runs (1 atoms): 9 s each on 8 vCPUs (AMD EPYC).", "r²SCAN+rVV10 relaxation of a clean slab in our DFT code (9 atoms): 173 s on 16 vCPUs (AMD EPYC).", "r²SCAN+rVV10 relaxation of whole layers, with the search for lower states, in our DFT code, 6 runs (10 to 12 atoms): 138 to 527 s each on 8 vCPUs (AMD EPYC).", "r²SCAN+rVV10 relaxation of whole layers from a shifted start, with no symmetry, in our DFT code, 8 runs (10 to 12 atoms): 68 to 445 s each on 8 vCPUs (AMD EPYC).", "PBEsol relaxation of a bulk metal in our DFT code, 2 runs (1 atoms): 7 to 8 s each on 8 vCPUs (AMD EPYC).", "PBEsol relaxation of a clean slab in our DFT code (9 atoms): 12 s on 16 vCPUs (AMD EPYC).", "PBEsol relaxation of whole layers, with the search for lower states, in our DFT code, 4 runs (10 to 12 atoms): 47 to 99 s each on 8 vCPUs (AMD EPYC).", "PBEsol relaxation of whole layers from a shifted start, with no symmetry, in our DFT code, 4 runs (10 to 12 atoms): 44 to 97 s each on 8 vCPUs (AMD EPYC).", "rev-vdW-DF2 relaxation of a bulk metal in our DFT code, 2 runs (1 atoms): 7 to 8 s each on 8 vCPUs (AMD EPYC).", "rev-vdW-DF2 relaxation of a clean slab in our DFT code (9 atoms): 9 s on 16 vCPUs (AMD EPYC).", "rev-vdW-DF2 relaxation of whole layers, with the search for lower states, in our DFT code, 4 runs (10 to 12 atoms): 52 to 149 s each on 8 vCPUs (AMD EPYC).", "rev-vdW-DF2 relaxation of whole layers from a shifted start, with no symmetry, in our DFT code, 4 runs (10 to 12 atoms): 40 to 87 s each on 8 vCPUs (AMD EPYC).", "RPBE relaxation of a bulk metal in our DFT code, 2 runs (1 atoms): 7 to 8 s each on 8 vCPUs (AMD EPYC).", "RPBE relaxation of a clean slab in our DFT code (9 atoms): 9 s on 16 vCPUs (AMD EPYC).", "RPBE relaxation of whole layers, with the search for lower states, in our DFT code, 5 runs (10 to 12 atoms): 57 to 125 s each on 8 vCPUs (AMD EPYC).", "RPBE relaxation of whole layers from a shifted start, with no symmetry, in our DFT code, 4 runs (10 to 12 atoms): 39 to 68 s each on 8 vCPUs (AMD EPYC).", "r²SCAN+rVV10 single point of a clean slab, with the search for lower states, in our DFT code (9 atoms): 136 s on 16 vCPUs (AMD EPYC).", "r²SCAN+rVV10 states of a free atom in our DFT code (1 atoms): 25 s on 8 vCPUs (AMD EPYC).", "PBEsol single point of a clean slab, with the search for lower states, in our DFT code (9 atoms): 62 s on 16 vCPUs (AMD EPYC).", "PBEsol states of a free atom in our DFT code (1 atoms): 10 s on 8 vCPUs (AMD EPYC).", "rev-vdW-DF2 single point of a clean slab, with the search for lower states, in our DFT code (9 atoms): 45 s on 16 vCPUs (AMD EPYC).", "rev-vdW-DF2 states of a free atom in our DFT code (1 atoms): 18 s on 8 vCPUs (AMD EPYC).", "RPBE single point of a clean slab, with the search for lower states, in our DFT code (9 atoms): 43 s on 16 vCPUs (AMD EPYC).", "RPBE states of a free atom in our DFT code (1 atoms): 9 s on 8 vCPUs (AMD EPYC)."]}